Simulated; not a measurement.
{"formula": "RaV12S16", "space_group": "Cm", "property": "orbital make-up of the electronic states", "method": {"name": "r²SCAN, with Löwdin's projections of the states", "program": "our DFT code", "known_error": "In our tests on 61 crystals, our DFT code and VASP agreed within 0.05 eV on a centre and 1 point on a share nine times in ten, but another choice of orbitals often changes a share by 10 to 60% of itself, and typically moves a centre by 0.1 eV, or by 0.3 for an early metal's d and 0.7 for a metal's p."}, "notes": ["Our DFT code projects the states on free atoms' orbitals, made orthogonal by Löwdin's method, and our own script averages over energy, so counts and shares are approximate.", "A shell's centre is the mean energy of the middle 80% of its filled states, over all its element's atoms, and its marks are the means around their 10% and 90% points. Its count includes its share of the bonds, so a formally empty shell has one too.", "Energies are from the valence-band top, and states are counted down to −17 eV. A shell may have gaps between its marks, so its centre is a mean and needn't be a level. Weight in a distant band can pull a mark far out, and the centre too.", "The shares of the highest filled and the lowest empty state are means over any states that are degenerate with them. Those within 0.3 eV can differ, since a flatter band nearby can outweigh that state.", "The rest of the states lies in shells that aren't named, such as most elements' outer s, or in no orbital, as between the atoms. Most metals' empty p shells aren't projected on, so their neighbours' counts and shares take in part of that weight.", "The empty d shell of Ra is projected on for the shares, and not for the counts.", "The d shell of Ra is wide enough to take in part of the neighbours' states, so its weight in the filled states can be too high.", "The values leave out spin–orbit coupling.", "The remaining notes are on the crystal's structure and ground state.", "Nearly all the compounds of Ra from which the hull is built are copies of like elements' compounds, so a missing competing phase is likelier than usual.", "A non-collinear magnetic order, of which none was calculated, may be lower.", "r²SCAN can choose the wrong magnetic order, or give one to a crystal that really has none."], "caution": "The crystal's structure or ground state is in some doubt; see the notes after the results.", "values": {"filled_shells": {"V 3d": {"electrons_per_atom": 3.8, "centre_eV": -1.99, "lower_mark_eV": -5.7, "upper_mark_eV": -0.3}, "S 3p": {"electrons_per_atom": 4.8, "centre_eV": -4.01, "lower_mark_eV": -6.0, "upper_mark_eV": -2.1}}, "shares_within_0.3_eV_of_the_valence_band_top_percent": {"V 3d": 81, "S 3p": 16, "the rest": 2}, "shares_within_0.3_eV_of_the_conduction_band_bottom_percent": {"V 3d": 83, "S 3p": 14, "Ra 6d": 1, "the rest": 3}, "shares_of_the_highest_filled_state_percent": {"V 3d": 80, "S 3p": 18, "the rest": 2}, "shares_of_the_lowest_empty_state_percent": {"V 3d": 84, "S 3p": 12, "Ra 6d": 1, "the rest": 3}}, "structure": {"cell": {"a": 18.804, "b": 6.922, "c": 9.377, "beta": 120.22}, "sites": [["Ra", "2a", -0.0019, 0, -0.0005], ["V", "2a", 0.0671, 0, 0.4867], ["V", "2a", 0.1787, 0, 0.8725], ["V", "2a", 0.2608, 0, 0.6463], ["V", "2a", 0.5659, 0, 0.4846], ["V", "2a", 0.6743, 0, 0.8699], ["V", "2a", 0.7565, 0, 0.6372], ["V", "4b", 0.2433, 0.2546, 0.3566], ["V", "4b", 0.3203, 0.2468, 0.1307], ["V", "4b", 0.4376, 0.2495, 0.51], ["S", "2a", 0.0246, 0, 0.6874], ["S", "2a", 0.1575, 0, 0.3606], ["S", "2a", 0.3215, 0, 0.9534], ["S", "2a", 0.3337, 0, 0.3356], ["S", "2a", 0.5232, 0, 0.6879], ["S", "2a", 0.6532, 0, 0.3517], ["S", "2a", 0.8171, 0, 0.951], ["S", "2a", 0.8343, 0, 0.3337], ["S", "4b", 0.168, 0.2503, 0.6674], ["S", "4b", 0.1751, 0.2494, 0.0468], ["S", "4b", 0.3485, 0.2517, 0.6468], ["S", "4b", 0.4774, 0.2502, 0.3031]], "relaxed_in": "r²SCAN", "starting_structure": "a guess, made by putting other elements into another crystal's structure, with its cell estimated from like compounds, by learned potentials and a fit to DFT's volumes"}, "ground_state": {"method": "r²SCAN", "program": "our DFT code", "energy_above_hull_meV_per_atom": 0, "magnetic_order": "antiferromagnetic"}, "notes_on_the_results": {"notes": ["The remaining notes are on the crystal's structure and ground state.", "In its magnetic order, a distortion shifts atoms by up to 0.05 Å, which is averaged out in the structure that is given.", "Without a U, the gap in r²SCAN of a compound with moments on an open d shell can be several times too narrow."]}, "run_times": {"this_property": ["Our DFT code, r²SCAN single point with density of states, 2 runs (58 atoms, 45 k-points, 216-point k-mesh for the density of states, spin-polarised): 50 to 64 min each on 16 vCPUs.", "Of these, the runs added for the analysis of the shells (methods run: r²SCAN) used 13 vCPU-hours.", "Of these, the runs added for the analysis of the band edges (methods run: r²SCAN) used 17 vCPU-hours.", "A calculation may also rest on runs that weren't added for it."]}}